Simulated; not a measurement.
{"series": "Ordered monolayers: R–OH → RO* + ½ H₂; bare Co(0001); 5.44 molecules per nm²", "what_changes": "the tail", "about": "These values are gathered from the members' own records, and the series may have further members that aren't given here. A pair of members is compared in the methods that have both. The methods disagree on it if two put it in opposite orders, each by more than any stated margin, and it's otherwise too close to tell if one is within that margin. Signs are counted likewise. A percentage is null where the mean size is within the margin. Agreement between methods doesn't show that they're right.", "quantities": [{"quantity": "the energy of the equation, per molecule, in eV", "methods_and_checks": ["Plane-wave PAW DFT in VASP 6.6.1, at 0 K with no vibrations. rev-vdW-DF2 relaxed the structures, and r²SCAN+rVV10, optB88-vdW and BEEF-vdW are single points on those. These calculations missed our marks against measured monolayers, as their changes of work function are off by 69 to 87%, mostly too negative, and their energies are unchecked. A second, harder search of 55 random layers found a packing over 0.1 eV lower for 3 of them, by up to 0.3 eV (16%). It moved their changes of work function, which depend strongly on the packing, by about 0.14 eV (12%) on average, and by up to 1.6 eV."], "members": [{"member": "R = butyl", "rev-vdW-DF2": -0.93, "r²SCAN+rVV10": -1.06, "optB88-vdW": -1.1, "BEEF-vdW": -0.51}, {"member": "R = octyl", "rev-vdW-DF2": -1.22, "r²SCAN+rVV10": -1.31, "optB88-vdW": -1.54, "BEEF-vdW": -0.71}, {"member": "R = dodecyl", "rev-vdW-DF2": -1.59, "r²SCAN+rVV10": -1.75, "optB88-vdW": -2.05, "BEEF-vdW": -1.01}, {"member": "R = octadecyl", "rev-vdW-DF2": -2.1, "r²SCAN+rVV10": -2.21, "optB88-vdW": -2.77, "BEEF-vdW": -1.4}], "agreement": {"margin": 0.1, "all methods": {"on_each_member's_sign": {"agree": 4, "disagree": 0}, "on_each_pair's_order": {"agree": 6, "disagree": 0}}, "r²SCAN+rVV10 against rev-vdW-DF2": {"on_each_member's_sign": {"agree": 4, "disagree": 0}, "on_each_pair's_order": {"agree": 6, "disagree": 0}, "mean_difference": -0.122, "mean_absolute_difference_as_percent_of_the_mean_size": 8.4, "mean_absolute_difference_in_changes_between_members_as_percent_of_their_mean_size": 5.9}, "optB88-vdW against rev-vdW-DF2": {"on_each_member's_sign": {"agree": 4, "disagree": 0}, "on_each_pair's_order": {"agree": 6, "disagree": 0}, "mean_difference": -0.405, "mean_absolute_difference_as_percent_of_the_mean_size": 27.7, "mean_absolute_difference_in_changes_between_members_as_percent_of_their_mean_size": 42.3}, "BEEF-vdW against rev-vdW-DF2": {"on_each_member's_sign": {"agree": 4, "disagree": 0}, "on_each_pair's_order": {"agree": 6, "disagree": 0}, "mean_difference": 0.553, "mean_absolute_difference_as_percent_of_the_mean_size": 37.8, "mean_absolute_difference_in_changes_between_members_as_percent_of_their_mean_size": 23.5}}}, {"quantity": "the change of work function, in eV", "methods_and_checks": ["Plane-wave PAW DFT in VASP 6.6.1, at 0 K with no vibrations. rev-vdW-DF2 relaxed the structures, and r²SCAN+rVV10, optB88-vdW and BEEF-vdW are single points on those. These calculations missed our marks against measured monolayers, as their changes of work function are off by 69 to 87%, mostly too negative, and their energies are unchecked. A second, harder search of 55 random layers found a packing over 0.1 eV lower for 3 of them, by up to 0.3 eV (16%). It moved their changes of work function, which depend strongly on the packing, by about 0.14 eV (12%) on average, and by up to 1.6 eV."], "members": [{"member": "R = butyl", "rev-vdW-DF2": -2.03, "r²SCAN+rVV10": -2.08, "optB88-vdW": -1.96, "BEEF-vdW": -1.85}, {"member": "R = octyl", "rev-vdW-DF2": -2.08, "r²SCAN+rVV10": -2.15, "optB88-vdW": -2.03, "BEEF-vdW": -1.9}, {"member": "R = dodecyl", "rev-vdW-DF2": -2.11, "r²SCAN+rVV10": -2.16, "optB88-vdW": -2.05, "BEEF-vdW": -1.93}, {"member": "R = octadecyl", "rev-vdW-DF2": -2.05, "r²SCAN+rVV10": -2.13, "optB88-vdW": -1.99, "BEEF-vdW": -1.86}], "agreement": {"margin": 0.3, "all methods": {"on_each_member's_sign": {"agree": 4, "disagree": 0}, "on_each_pair's_order": {"agree": 0, "disagree": 0, "too_close_to_tell": 6}}, "r²SCAN+rVV10 against rev-vdW-DF2": {"on_each_member's_sign": {"agree": 4, "disagree": 0}, "on_each_pair's_order": {"agree": 0, "disagree": 0, "too_close_to_tell": 6}, "mean_difference": -0.0625, "mean_absolute_difference_as_percent_of_the_mean_size": 3.0, "mean_absolute_difference_in_changes_between_members_as_percent_of_their_mean_size": null}, "optB88-vdW against rev-vdW-DF2": {"on_each_member's_sign": {"agree": 4, "disagree": 0}, "on_each_pair's_order": {"agree": 0, "disagree": 0, "too_close_to_tell": 6}, "mean_difference": 0.06, "mean_absolute_difference_as_percent_of_the_mean_size": 2.9, "mean_absolute_difference_in_changes_between_members_as_percent_of_their_mean_size": null}, "BEEF-vdW against rev-vdW-DF2": {"on_each_member's_sign": {"agree": 4, "disagree": 0}, "on_each_pair's_order": {"agree": 0, "disagree": 0, "too_close_to_tell": 6}, "mean_difference": 0.182, "mean_absolute_difference_as_percent_of_the_mean_size": 8.8, "mean_absolute_difference_in_changes_between_members_as_percent_of_their_mean_size": null}}}]}